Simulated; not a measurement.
{"formula": "Ba4LaPd3O12", "space_group": "C2/m", "property": "band gap", "method": {"name": "HSE06, without phonons or spin–orbit coupling", "program": "dft", "known_error": "In our tests HSE06 and r²SCAN disagreed on which magnets are half-metals, as on Co₂MnSi and Co₂FeSi, and we have no test of one spin's gap against measurement."}, "notes": ["HSE06 exaggerates a metal's splitting of the spins, and can make a half-metal of one that really has no such gap, or no moments.", "The calculation keeps the crystal's symmetry, so it could miss a gap that needs orbitals or charges to order, or atoms to pair.", "Spin–orbit coupling, which is left out, can open a gap in a partly filled 4d or 5d shell.", "The remaining notes are on the crystal's structure and ground state.", "Without a U, r²SCAN can turn an insulating oxide or halide with moments into a metal.", "r²SCAN can give a metal moments that are too large, or that the real one lacks, and can choose the wrong order."], "caution": "The crystal's structure or ground state is in some doubt; see the notes after the results.", "values": {"band_gap_eV": 0.0, "gap_of_one_spin_eV": 3.52, "sizes_of_the_largest_moments_within_atomic_spheres_μB": {"O": 0.15, "Pd": 0.12}}, "structure": {"cell": {"a": 10.256, "b": 5.893, "c": 11.047, "beta": 112.76}, "sites": [["Ba", "4i", 0.1311, 0, 0.3839], ["Ba", "4i", 0.2689, 0, 0.8486], ["La", "2a", 0, 0, 0], ["Pd", "2d", 0, 0.5, 0.5], ["Pd", "4i", 0.4352, 0, 0.2417], ["O", "4i", 0.2467, 0, 0.1013], ["O", "4i", 0.3756, 0, 0.6016], ["O", "8j", 0.0026, 0.2624, 0.8456], ["O", "8j", 0.1121, 0.2756, 0.6389]], "relaxed_in": "r²SCAN", "starting_structure": "a guess, made by putting other elements into another crystal's structure, and relaxing or resizing it with learned potentials"}, "ground_state": {"method": "r²SCAN", "program": "dft", "energy_above_hull_meV_per_atom": 21, "band_gap_eV": 0.0, "magnetic_order": "ferromagnetic", "kind_of_order_is_decided_in_this_method": false}, "notes_on_the_results": {"notes": ["It is a half-metal in HSE06: the majority spin has a gap of 3.52 eV, with the Fermi level about 0.4 eV above the gap's lower edge.", "In r²SCAN it is a half-metal too.", "The remaining notes are on the crystal's structure and ground state.", "The magnetic order is undecided, since a rougher run with opposed spins, which are slight within the atomic spheres, ended near or below parallel spins and wasn't followed up.", "The ground state's Fermi level lies about 0.1 eV below a gap of about 2.0 eV, with 1 hole between them for every 20 atoms. A functional without exact exchange, or a high symmetry, can spread out a carrier that the real crystal traps."]}, "run_times": {"this_property": ["HSE06 single point with band energies (20 atoms, 64 k-points, bands at 10 k-points, spin-polarised): 17 min on 16 vCPUs (AMD EPYC).", "PBEsol+U single point (20 atoms, 15 k-points, spin-polarised): 13 s on 4 vCPUs (AMD EPYC).", "HSE06 single point (20 atoms, 64 k-points, spin-polarised): 8.9 min on 16 vCPUs (AMD EPYC).", "Together these used 6.9 vCPU-hours."]}}